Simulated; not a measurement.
{"material": "P6₃/mmc GaS(0001) on R-3m SmSI(0001)", "family": "junctions of semiconductors and insulators", "design": {"substrate": "SmSI", "film": "GaS", "fit": 1}, "method": "One abrupt interface between two stoichiometric slabs in vacuum, at 0 K, with the film strained to the substrate. Each crystal was relaxed beforehand in r²SCAN+rVV10 in VASP. The learned potential PET-MAD ranked its faces and endings, and with D3 chose the arrangement, and but for a ferromagnet set the film's thinning and inner displacements and each slab's far face, which DFT holds as they are. r²SCAN+rVV10 in our DFT code (PAW, 480 eV, dipole correction) relaxed up to 6 Å on each side of the interface, and the same atoms of each slab alone, for up to three pairs of endings. The values are those of the pair with the highest work of separation less what its two cuts cost in the potential. Band edges are those of the unstrained bulk crystals in HSE06, plus any spin–orbit shift from r²SCAN in VASP, lined up by the atoms' potentials in each slab's middle, and followed to the interface along any field there.", "check_against_measurements": {"summary": "The valence offsets were compared with published measurements on 103 pairs, whatever face was measured, and the conduction offsets on 40, many of them derived from measured gaps. They were 0.91 and 0.93 eV off (root mean square). Half of the valence offsets were within 0.38 eV, but 19 missed by over 1 eV, and the worst by 3.9 eV. Sorted afterwards, those with a face that is said to be made neutral by a partly filled plane, or with a warning of a field, did no better than predicting no change, and those with a gap of over 6 eV were about 1.2 eV off. The work and the dipole are unchecked. About a fifth of the library was added after this comparison: most of its magnets, ordered alloys and semimetals, every crystal of over 24 atoms, and those with Pr, Nd or a noble gas.", "properties": {"valence offset": {"bar": "missed, with a mean error in a change of 0.92 eV, against a bar of 0.35 and 1.76 for predicting no change", "least_change_taken_as_resolved": "0.95 eV"}, "conduction offset": {"bar": "missed, with a mean error in a change of 0.70 eV, against a bar of 0.35 and 1.42 for predicting no change", "least_change_taken_as_resolved": "0.95 eV"}}}, "known_limit": "Where our DFT code holds a lanthanide's 4f shell in the core, it uses pslibrary's PAW files with an added f projector. That projector was set by agreement with VASP, so a repeat in VASP isn't wholly independent.", "warnings": ["The 4f electrons of Sm are held in the core, as for a trivalent atom.", "Nothing tests whether the two crystals would react, or whether this interface could be grown. Other faces, endings or oxygen contents can give very different values."], "substrate": {"formula": "SmSI", "space_group": "R-3m", "lattice_lengths_A": [4.557, 4.557, 32.732], "face": "(0001)", "cells_in_the_ending": 1, "outer_planes_before_relaxing": "I, Sm at 2.0 Å, S at 2.8 Å", "hse06_gap_eV": 3.18, "spin_orbit_coupling_included": true, "bare_ionisation_energy_eV": 6.58, "bare_electron_affinity_eV": 3.41}, "film": {"formula": "GaS", "space_group": "P6_3/mmc", "lattice_lengths_A": [3.578, 3.578, 15.471], "face": "(0001)", "cells_in_the_ending": 1, "outer_planes_before_relaxing": "S, Ga at 1.1 Å", "hse06_gap_eV": 2.28, "spin_orbit_coupling_included": true, "bare_ionisation_energy_eV": 6.0, "bare_electron_affinity_eV": 3.72}, "fit": "7 cells of GaS(0001) on 4 of SmSI(0001), with [1-540] along [1-210], in 71.9 Å² and 132 atoms; the film is strained by −3.7% and −3.7% in the plane and +2.3% along its normal", "values": {"valence_offset_eV": 0.63, "conduction_offset_eV": -0.27, "work_of_separation_J_per_m2": 0.18, "shortest_distance_across_A": 3.68, "interface_dipole_eV": 0.05, "alignment": "straddling (type I), with the lower conduction edge in GaS and the higher valence edge in GaS"}, "standard_errors": {}, "definitions": {"valence_offset_eV": "The film's valence edge less the substrate's.", "conduction_offset_eV": "The film's conduction edge less the substrate's.", "work_of_separation_J_per_m2": "The energy to part the interface into two relaxed slabs, with the film still strained.", "shortest_distance_across_A": "The shortest distance between an atom of the substrate and one of the film.", "interface_dipole_eV": "How far joining raises the film's levels against the substrate's, from where a common vacuum level puts them."}, "search": ["the learned potential PET-MAD, with D3's dispersion, relaxed 32 placings, and has a work of separation of 0.19 J/m² for this one", "SmSI ends, before relaxing and in one cell of its face, in I, Sm at 2.0 Å, S at 2.8 Å", "GaS ends, before relaxing and in one cell of its face, in S, Ga at 1.1 Å", "the potential has no spin, and was given Y in place of Sm"], "other_endings": [], "bonding": "shortest distance across 3.68 Å (S–I, the film's atom first); contacts within 1.17 times their covalent radii and 0.7 Å of both atoms' shortest: none", "structure": {"cell_A": [[9.113, 0.0, 0.0], [-4.557, 7.892, 0.0], [0.0, 0.0, 56.0]], "symbols": "I Sm S S Sm I I Sm S S Sm I I Sm S S Sm I I Sm S S Sm I I Sm S S Sm I I Sm S S Sm I I Sm S S Sm I I Sm S S Sm I S Ga Ga S S Ga Ga S S Ga Ga S S Ga Ga S S Ga Ga S S Ga Ga S S Ga Ga S S Ga Ga S S Ga Ga S S Ga Ga S S Ga Ga S S Ga Ga S S Ga Ga S S Ga Ga S S Ga Ga S S Ga Ga S S Ga Ga S S Ga Ga S S Ga Ga S S Ga Ga S S Ga Ga S", "substrate_atoms": 48, "positions_from_the_learned_potential_A": [[2.28, 3.95, 6.85], [-0.0, 2.63, 8.79], [2.28, 1.32, 9.51], [-0.0, 2.63, 11.52], [2.28, 1.32, 12.28], [0.0, 0.0, 14.29], [-0.0, 2.63, 17.6], [2.28, 1.32, 19.6], [0.0, 0.0, 20.37], [2.27, 1.32, 22.38], [2.28, 3.95, 23.09], [-0.0, 2.63, 25.05], [4.56, 0.0, 6.85], [-2.28, 6.58, 8.79], [0.0, 5.26, 9.51], [-2.28, 6.58, 11.52], [-0.0, 5.26, 12.28], [-2.28, 3.95, 14.29], [-2.28, 6.58, 17.6], [-0.0, 5.26, 19.6], [-2.28, 3.95, 20.37], [0.0, 5.26, 22.38], [4.56, 0.0, 23.08], [-2.26, 6.58, 25.03], [-2.28, 3.95, 6.85], [4.56, 2.63, 8.79], [6.84, 1.32, 9.51], [4.56, 2.63, 11.52], [6.84, 1.32, 12.28], [4.56, 0.0, 14.29], [4.56, 2.63, 17.6], [6.84, 1.32, 19.6], [4.56, 0.0, 20.37], [6.84, 1.32, 22.38], [-2.28, 3.95, 23.09], [4.54, 2.61, 25.02], [-0.0, 0.0, 6.85], [2.28, 6.58, 8.79], [4.56, 5.26, 9.51], [2.28, 6.58, 11.52], [4.56, 5.26, 12.28], [2.28, 3.95, 14.29], [2.28, 6.58, 17.6], [4.56, 5.26, 19.6], [2.28, 3.95, 20.37], [4.56, 5.26, 22.39], [0.0, 0.0, 23.09], [2.27, 6.6, 25.03], [1.91, 2.27, 49.15], [1.26, 4.15, 48.01], [1.26, 4.15, 45.57], [1.91, 2.27, 44.44], [1.26, 4.15, 41.23], [1.91, 2.27, 40.09], [1.91, 2.28, 37.66], [1.26, 4.16, 36.52], [1.92, 2.27, 33.32], [1.26, 4.15, 32.18], [1.26, 4.14, 29.74], [1.92, 2.27, 28.59], [-0.69, 4.52, 49.15], [-1.34, 6.4, 48.01], [-1.34, 6.4, 45.57], [-0.69, 4.52, 44.44], [-1.34, 6.41, 41.23], [-0.69, 4.53, 40.09], [-0.69, 4.53, 37.66], [-1.34, 6.41, 36.52], [-0.69, 4.53, 33.32], [-1.34, 6.4, 32.18], [-1.33, 6.41, 29.74], [-0.69, 4.53, 28.59], [7.77, 1.14, 49.15], [7.12, 3.02, 48.01], [7.12, 3.02, 45.57], [7.77, 1.14, 44.44], [7.12, 3.02, 41.23], [7.77, 1.14, 40.09], [7.77, 1.15, 37.66], [7.12, 3.03, 36.52], [7.77, 1.15, 33.32], [7.13, 3.03, 32.17], [7.13, 3.02, 29.73], [7.78, 1.15, 28.59], [-3.3, 6.78, 49.15], [0.61, 0.76, 48.01], [0.61, 0.76, 45.57], [-3.3, 6.78, 44.44], [0.61, 0.77, 41.23], [-3.29, 6.78, 40.09], [-3.29, 6.79, 37.66], [0.61, 0.77, 36.52], [-3.29, 6.78, 33.32], [0.61, 0.77, 32.18], [0.61, 0.78, 29.74], [-3.29, 6.78, 28.62], [5.17, 3.4, 49.15], [4.52, 5.27, 48.01], [4.51, 5.27, 45.57], [5.16, 3.4, 44.44], [4.52, 5.28, 41.23], [5.17, 3.4, 40.09], [5.17, 3.41, 37.66], [4.52, 5.28, 36.52], [5.17, 3.4, 33.32], [4.52, 5.28, 32.19], [4.52, 5.28, 29.76], [5.17, 3.41, 28.62], [4.52, 0.01, 49.15], [3.86, 1.89, 48.01], [3.86, 1.89, 45.57], [4.51, 0.01, 44.44], [3.87, 1.9, 41.23], [4.52, 0.02, 40.09], [4.52, 0.02, 37.66], [3.87, 1.9, 36.52], [4.52, 0.02, 33.32], [3.87, 1.89, 32.18], [3.87, 1.89, 29.74], [4.52, 0.02, 28.58], [2.56, 5.65, 49.15], [1.91, 7.53, 48.01], [1.91, 7.53, 45.57], [2.56, 5.65, 44.44], [1.91, 7.53, 41.23], [2.56, 5.65, 40.09], [2.56, 5.66, 37.66], [1.91, 7.54, 36.52], [2.57, 5.66, 33.32], [1.92, 7.54, 32.18], [1.91, 7.54, 29.74], [2.58, 5.65, 28.62]], "relaxed_positions_A": [[2.28, 3.95, 6.85], [-0.0, 2.63, 8.79], [2.28, 1.32, 9.51], [0.0, 2.63, 11.52], [2.28, 1.32, 12.28], [0.0, 0.0, 14.29], [0.0, 2.63, 17.6], [2.28, 1.32, 19.6], [0.0, 0.0, 20.37], [2.27, 1.32, 22.42], [2.28, 3.95, 23.18], [-0.0, 2.63, 25.18], [4.56, 0.0, 6.85], [-2.28, 6.58, 8.79], [0.0, 5.26, 9.51], [-2.28, 6.58, 11.52], [0.0, 5.26, 12.28], [-2.28, 3.95, 14.29], [-2.28, 6.58, 17.6], [0.0, 5.26, 19.6], [-2.28, 3.95, 20.37], [-0.0, 5.26, 22.42], [4.56, 0.0, 23.17], [-2.25, 6.57, 25.16], [-2.28, 3.95, 6.85], [4.56, 2.63, 8.79], [6.84, 1.32, 9.51], [4.56, 2.63, 11.52], [6.84, 1.32, 12.28], [4.56, 0.0, 14.29], [4.56, 2.63, 17.6], [6.84, 1.32, 19.6], [4.56, 0.0, 20.37], [6.84, 1.32, 22.42], [-2.28, 3.95, 23.18], [4.54, 2.61, 25.16], [-0.0, 0.0, 6.85], [2.28, 6.58, 8.79], [4.56, 5.26, 9.51], [2.28, 6.58, 11.52], [4.56, 5.26, 12.28], [2.28, 3.95, 14.29], [2.28, 6.58, 17.6], [4.56, 5.26, 19.6], [2.28, 3.95, 20.37], [4.56, 5.26, 22.43], [-0.0, 0.0, 23.18], [2.27, 6.6, 25.15], [1.91, 2.27, 49.21], [1.26, 4.15, 48.07], [1.26, 4.15, 45.63], [1.91, 2.27, 44.5], [1.26, 4.15, 41.29], [1.92, 2.27, 40.15], [1.92, 2.28, 37.72], [1.26, 4.16, 36.58], [1.92, 2.27, 33.37], [1.26, 4.15, 32.24], [1.26, 4.14, 29.81], [1.92, 2.27, 28.66], [-0.69, 4.52, 49.21], [-1.34, 6.4, 48.07], [-1.34, 6.4, 45.63], [-0.69, 4.52, 44.5], [-1.34, 6.41, 41.29], [-0.69, 4.53, 40.15], [-0.69, 4.53, 37.72], [-1.34, 6.41, 36.58], [-0.69, 4.53, 33.37], [-1.34, 6.41, 32.23], [-1.33, 6.41, 29.8], [-0.69, 4.53, 28.66], [7.77, 1.14, 49.21], [7.12, 3.02, 48.07], [7.12, 3.02, 45.63], [7.77, 1.14, 44.5], [7.12, 3.02, 41.29], [7.77, 1.14, 40.15], [7.77, 1.15, 37.72], [7.12, 3.03, 36.58], [7.78, 1.15, 33.37], [7.13, 3.02, 32.24], [7.14, 3.02, 29.81], [7.77, 1.14, 28.66], [-3.3, 6.78, 49.21], [0.61, 0.76, 48.07], [0.61, 0.76, 45.63], [-3.3, 6.78, 44.5], [0.61, 0.77, 41.29], [-3.29, 6.78, 40.15], [-3.29, 6.79, 37.72], [0.61, 0.77, 36.58], [-3.29, 6.78, 33.37], [0.61, 0.77, 32.24], [0.61, 0.78, 29.81], [-3.3, 6.78, 28.69], [5.17, 3.4, 49.21], [4.52, 5.27, 48.07], [4.52, 5.27, 45.63], [5.17, 3.39, 44.5], [4.52, 5.28, 41.29], [5.17, 3.4, 40.15], [5.17, 3.4, 37.72], [4.52, 5.28, 36.58], [5.17, 3.4, 33.37], [4.52, 5.28, 32.25], [4.52, 5.28, 29.84], [5.18, 3.41, 28.7], [4.52, 0.01, 49.21], [3.87, 1.89, 48.07], [3.87, 1.89, 45.63], [4.51, 0.01, 44.5], [3.87, 1.9, 41.29], [4.52, 0.02, 40.15], [4.52, 0.02, 37.72], [3.87, 1.9, 36.58], [4.52, 0.02, 33.37], [3.87, 1.89, 32.23], [3.87, 1.89, 29.8], [4.52, 0.02, 28.65], [2.56, 5.65, 49.21], [1.91, 7.53, 48.07], [1.91, 7.53, 45.63], [2.56, 5.65, 44.5], [1.92, 7.53, 41.29], [2.57, 5.65, 40.15], [2.57, 5.66, 37.72], [1.91, 7.54, 36.58], [2.57, 5.66, 33.37], [1.92, 7.54, 32.23], [1.91, 7.54, 29.8], [2.58, 5.64, 28.7]], "largest_force_eV_per_A": 0.02}, "run_times": ["structure search with the learned potential PET-MAD and D3 (132 atoms): 199 s on 16 vCPUs (AMD EPYC).", "r²SCAN+rVV10 potentials and edges of a bulk crystal in our DFT code, 2 runs (6 to 8 atoms): 5 to 8 s each on 16 vCPUs (AMD EPYC).", "HSE06 band edges of a bulk crystal in our DFT code (6 atoms): 45 s on 16 vCPUs (AMD EPYC).", "HSE06 band edges of a bulk crystal in our DFT code (8 atoms): 5 s on 16 vCPUs (AMD EPYC).", "r²SCAN+rVV10 relaxation of a slab in our DFT code, 3 runs (48 to 132 atoms): 35 to 161 s each on 16 vCPUs (AMD EPYC, Intel Xeon).", "r²SCAN+rVV10 single point of a slab in our DFT code, 3 runs (48 to 132 atoms): 30 to 232 s each on 16 vCPUs (AMD EPYC, Intel Xeon)."]}